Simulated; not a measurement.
{"material": "ZnO with Na on 25% of the cation sites and Y on 25% of the cation sites, stress-free", "wanted": "its permittivity, stiffness and piezoelectric constants", "series": ["ZnO with 12 Na on cation sites and 12 X on cation sites, in a cell of 48 formula units, stress-free: the element X changes", "ZnO with n Na on cation sites and n Y on cation sites, in a cell of 48 formula units, stress-free: the number n changes"], "method": "Plane-wave PAW DFT, at 0 K, in a neutral periodic cell of 48 formula units, Zn24Na12Y12O48, with a smooth cutoff centred at 570 eV. Structures were searched with the learned potential PET-MAD, and relaxed on the forces of r²SCAN+rVV10. The cations are in one fixed quasi-random arrangement. The cell's a and c are relaxed, and it keeps its hexagonal shape.", "phases": {"wurtzite": {"not_found": "It stayed polar, but distorted past our own limit of 0.40 Å rms. It ended with a mean buckling of 0.4 Å, 2 columns flat, and its atoms 0.47 Å rms sideways from their sites."}}, "run_times": ["one phase's search with PET-MAD, and its r²SCAN+rVV10 relaxations, 2 runs (96 atoms): 647 to 791 s each on 8 vCPUs (Intel Xeon)."]}